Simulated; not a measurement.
{"material": "P6₃/mmc Ru(10-10) on F-43m ErNiSb(110)", "family": "metals on semiconductors and insulators", "design": {"substrate": "ErNiSb", "film": "Ru", "fit": 1}, "method": "One abrupt interface between two stoichiometric slabs in vacuum, at 0 K, with the film strained to the substrate. Indices are on the axes of each space group's standard setting. Each crystal was relaxed beforehand in r²SCAN+rVV10 in VASP. The learned potential PET-MAD ranked its faces and endings, and with D3 chose the arrangement, and but for magnetic metals and some other magnets set the film's thinning and inner displacements and each slab's far face, which DFT holds as they are. r²SCAN+rVV10 in our DFT code (PAW, 480 eV, dipole correction) relaxed up to 6 Å on each side of the interface, and the same atoms of each slab alone, for up to three pairs of endings. The values are those of the pair with the highest work of separation less the cost of its two cuts, which is the potential's less what the bare slabs gain in DFT. Band edges are those of the unstrained bulk crystals in HSE06, plus any spin–orbit shift from r²SCAN in VASP, lined up by the atoms' potentials in each slab's middle, and followed to the interface along any field there.", "check_against_measurements": {"summary": "The barriers were compared with published measurements on 249 pairs, whatever face was measured and with a pair's two barriers related by its measured gap, and were 0.45 eV off for electrons and 0.53 for holes (root mean square), with the largest misses on wide gaps. Their differences between two substrates under one metal beat predicting none, though for electrons only narrowly without the gaps of over 5 eV, but those between two metals on one substrate didn't: they were 0.44 eV off against 0.38, though 70% of those measured at 0.2 eV or more had the right sign. The works were compared with those of 62 pairs, mostly from liquid drops on ceramics or glass and then raised by 28% (the median by which the solid metals' calculated surface energies exceed their liquids' measured surface tensions), and were 0.76 J/m² too high on average, most of all on nitrides, SiC and diamond, and their differences were worse than predicting none (1.04 against 0.54 J/m²). The dipole is unchecked. Where two metals' barriers were calculated to differ by 0.65 eV or more, the measured difference was typically a third of that, so a ranking of metals is the calculation's, and may not hold in real contacts. The 25 electron barriers that were calculated at 0.6 eV or less, with 1.5 eV or more for holes, were 0.5 eV too low on average. About a fifth of the library was added after this comparison: most of its magnets, ordered alloys and semimetals, every crystal of over 24 atoms, and those with Pr, Nd or a noble gas. Eleven electron barriers with those metals, seven of them Cr's, were then 0.77 eV off, or 0.43 without Cr on BN, which was 2.2 eV too low. Three more were stopped unfinished.", "properties": {"electron barrier": {"bar": "missed, with an error in a change of substrate of 0.63 eV, against a bar of 0.40 and 1.31 for predicting no change", "least_change_taken_as_resolved": "0.65 eV"}, "hole barrier": {"bar": "missed, with an error in a change of substrate of 0.80 eV, against a bar of 0.40 and 1.71 for predicting no change", "least_change_taken_as_resolved": "0.8 eV"}}, "failed": {"a barrier's change between two metals on one substrate": "an error of 0.44 eV, against a bar of 0.40 and 0.38 for predicting no change", "work of separation": "an error in a change of 1.04 J/m², against a bar of 0.45 and 0.54 for predicting no change"}}, "known_limit": "Against measurements of liquid metals on crystals with a gap, this method's works of separation did worse than predicting no change. They are those of ideal, clean faces, and can be many times the measured ones, above all on diamond, SiC and nitrides. Where our DFT code holds a lanthanide's 4f shell in the core, it uses pslibrary's PAW files with an added f projector. That projector was set by agreement with VASP, so a repeat in VASP isn't wholly independent.", "warnings": ["The 4f electrons of Er are held in the core, as for a trivalent atom, by pslibrary's PAW files with an added f projector that was set by agreement with VASP.", "Nothing tests how far the two crystals would react in time, or whether this interface could be grown. Other faces, endings or oxygen contents can give very different values."], "substrate": {"formula": "ErNiSb", "space_group": "F-43m", "lattice_lengths_A": [6.252, 6.252, 6.252], "face": "(110)", "cells_in_the_ending": 1, "outer_planes_before_relaxing": "ErNiSb, ErNiSb at 2.2 Å", "on_the_relaxed_bare_face": "each element's outermost atom lies at a depth of 0.0 Å for Sb, 0.1 Å for Er and 0.3 Å for Ni", "hse06_gap_eV": 0.4, "r2scan_rvv10_gap_without_spin_orbit_coupling_eV": 0.38, "spin_orbit_coupling_included": true, "bare_ionisation_energy_eV": 3.89, "bare_electron_affinity_eV": 3.49}, "film": {"formula": "Ru", "space_group": "P6_3/mmc", "lattice_lengths_A": [2.699, 2.699, 4.267], "face": "(10-10)", "cells_in_the_ending": 1, "outer_planes_before_relaxing": "Ru, Ru at 0.8 Å, Ru at 2.3 Å", "note": "The lattice lengths are the unstrained crystal's, and the bare levels the strained film's.", "bare_work_function_eV": 4.87}, "fit": "7 cells of Ru(10-10) on 3 of ErNiSb(110), with [0001] along [1-10], in 82.9 Å² and 160 atoms; the film is strained by +3.6% and −0.7% in the plane and −0.5% along its normal", "values": {"electron_barrier_eV": 0.25, "hole_barrier_eV": 0.15, "work_of_separation_J_per_m2": 3.55, "shortest_distance_across_A": 2.27, "interface_dipole_eV": 1.13}, "standard_errors": {}, "definitions": {"electron_barrier_eV": "The substrate's conduction edge less the Fermi level.", "hole_barrier_eV": "The Fermi level less the substrate's valence edge.", "work_of_separation_J_per_m2": "The energy to part the interface into two relaxed slabs, with the film still strained.", "shortest_distance_across_A": "The shortest distance between an atom of the substrate and one of the film.", "interface_dipole_eV": "How far joining raises the film's levels against the substrate's, from where a common vacuum level puts them."}, "search": ["the learned potential PET-MAD, with D3's dispersion, relaxed 32 placings, and has a work of separation of 3.45 J/m² for this one", "ErNiSb ends, before relaxing and in one cell of its face, in ErNiSb, ErNiSb at 2.2 Å", "Ru ends, before relaxing and in one cell of its face, in Ru, Ru at 0.8 Å, Ru at 2.3 Å", "the potential has no spin, and was given Y in place of Er"], "other_endings": [], "bonding": "shortest distance across 2.27 Å (Ru–Ni, the film's atom first); contacts within 1.17 times their covalent radii and 0.7 Å of both atoms' shortest: Ru–Ni 6.0 per nm² at 2.27–2.78 Å, Ru–Sb 12.1 per nm² at 2.67–3.30 Å, Ru–Er 13.3 per nm² at 2.74–3.35 Å", "structure": {"cell_A": [[4.421, 0.0, 0.0], [0.0, 18.755, 0.0], [0.0, 0.0, 46.08]], "symbols": "Er Ni Sb Er Ni Sb Er Ni Sb Er Ni Sb Er Ni Sb Er Ni Sb Er Ni Sb Er Ni Sb Er Ni Sb Er Ni Sb Er Ni Sb Er Ni Sb Er Ni Sb Er Ni Sb Er Ni Sb Er Ni Sb Er Ni Sb Er Ni Sb Er Ni Sb Er Ni Sb Er Ni Sb Er Ni Sb Er Ni Sb Er Ni Sb Er Ni Sb Er Ni Sb Er Ni Sb Er Ni Sb Er Ni Sb Er Ni Sb Ru Ru Ru Ru Ru Ru Ru Ru Ru Ru Ru Ru Ru Ru Ru Ru Ru Ru Ru Ru Ru Ru Ru Ru Ru Ru Ru Ru Ru Ru Ru Ru Ru Ru Ru Ru Ru Ru Ru Ru Ru Ru Ru Ru Ru Ru Ru Ru Ru Ru Ru Ru Ru Ru Ru Ru Ru Ru Ru Ru Ru Ru Ru Ru Ru Ru Ru Ru Ru Ru", "substrate_atoms": 90, "positions_from_the_learned_potential_A": [[2.21, 3.18, 7.09], [4.42, 1.49, 7.29], [2.21, 0.06, 7.03], [0.0, 0.0, 9.36], [2.21, 4.66, 9.35], [4.42, 3.14, 9.34], [2.21, 3.13, 11.6], [0.0, 1.56, 11.6], [2.21, 0.0, 11.6], [0.0, 6.25, 13.81], [2.21, 4.69, 13.81], [0.0, 3.13, 13.81], [2.21, 3.13, 16.02], [0.0, 1.56, 16.02], [2.21, 0.0, 16.02], [0.0, 0.0, 18.23], [2.21, 4.69, 18.23], [0.0, 3.13, 18.23], [2.21, 3.13, 20.44], [0.0, 1.56, 20.44], [2.21, 0.0, 20.44], [0.0, 0.01, 22.69], [2.21, 4.68, 22.68], [4.42, 3.13, 22.69], [2.2, 3.11, 24.95], [4.42, 1.53, 24.92], [2.22, 18.72, 24.95], [0.02, 0.08, 27.27], [2.17, 4.82, 26.94], [4.39, 3.24, 27.29], [2.21, 9.43, 7.09], [4.42, 7.75, 7.29], [2.21, 6.31, 7.03], [0.0, 6.25, 9.36], [2.21, 10.91, 9.35], [4.42, 9.39, 9.34], [2.21, 9.38, 11.6], [0.0, 7.81, 11.6], [2.21, 6.25, 11.6], [0.0, 12.5, 13.81], [2.21, 10.94, 13.81], [0.0, 9.38, 13.81], [2.21, 9.38, 16.02], [0.0, 7.81, 16.02], [2.21, 6.25, 16.02], [0.0, 6.25, 18.23], [2.21, 10.94, 18.23], [0.0, 9.38, 18.23], [2.21, 9.38, 20.44], [0.0, 7.81, 20.44], [2.21, 6.25, 20.44], [4.42, 6.26, 22.68], [2.21, 10.93, 22.67], [4.42, 9.39, 22.68], [2.21, 9.39, 24.93], [4.42, 7.83, 24.89], [2.2, 6.28, 24.88], [4.41, 6.4, 27.25], [2.21, 11.03, 27.02], [0.01, 9.5, 27.27], [2.21, 15.68, 7.09], [4.42, 14.0, 7.29], [2.21, 12.56, 7.03], [0.0, 12.5, 9.36], [2.21, 17.17, 9.35], [4.42, 15.64, 9.34], [2.21, 15.63, 11.6], [0.0, 14.07, 11.6], [2.21, 12.5, 11.6], [0.0, 18.75, 13.81], [2.21, 17.19, 13.81], [0.0, 15.63, 13.81], [2.21, 15.63, 16.02], [0.0, 14.07, 16.02], [2.21, 12.5, 16.02], [0.0, 12.5, 18.23], [2.21, 17.19, 18.23], [0.0, 15.63, 18.23], [2.21, 15.63, 20.44], [0.0, 14.07, 20.44], [2.21, 12.5, 20.44], [0.0, 12.51, 22.67], [2.21, 17.19, 22.67], [0.0, 15.64, 22.66], [2.22, 15.59, 24.88], [0.01, 14.05, 24.85], [2.22, 12.5, 24.9], [0.01, 12.64, 27.22], [2.23, 17.1, 27.01], [0.02, 15.69, 27.2], [0.06, 0.41, 39.05], [2.28, 17.83, 38.41], [0.07, 17.83, 36.89], [2.27, 16.49, 36.13], [0.06, 0.42, 34.55], [2.27, 17.82, 33.79], [0.07, 17.81, 32.23], [2.27, 16.46, 31.44], [0.07, 0.44, 30.05], [2.27, 17.9, 29.32], [0.06, 3.09, 39.05], [2.28, 1.75, 38.41], [0.07, 1.75, 36.89], [2.27, 0.41, 36.13], [0.06, 3.1, 34.55], [2.28, 1.76, 33.82], [0.07, 1.77, 32.28], [2.27, 0.46, 31.52], [0.07, 3.08, 29.98], [2.28, 1.72, 29.2], [0.06, 5.77, 39.05], [2.28, 4.43, 38.41], [0.07, 4.43, 36.89], [2.27, 3.09, 36.13], [0.06, 5.78, 34.55], [2.28, 4.43, 33.81], [0.07, 4.42, 32.26], [2.28, 3.08, 31.5], [0.06, 5.74, 30.03], [2.31, 4.45, 29.23], [0.06, 8.45, 39.05], [2.28, 7.11, 38.41], [0.07, 7.11, 36.89], [2.27, 5.77, 36.13], [0.06, 8.46, 34.55], [2.28, 7.12, 33.8], [0.06, 7.12, 32.22], [2.27, 5.78, 31.49], [0.06, 8.43, 29.88], [2.25, 7.05, 29.25], [0.06, 11.13, 39.05], [2.28, 9.79, 38.41], [0.07, 9.79, 36.89], [2.27, 8.45, 36.13], [0.06, 11.13, 34.55], [2.27, 9.8, 33.79], [0.06, 9.79, 32.22], [2.27, 8.45, 31.46], [0.05, 11.13, 29.95], [2.26, 9.81, 29.1], [0.06, 13.81, 39.05], [2.28, 12.47, 38.41], [0.07, 12.47, 36.89], [2.27, 11.13, 36.13], [0.06, 13.81, 34.55], [2.27, 12.48, 33.77], [0.06, 12.48, 32.17], [2.27, 11.1, 31.44], [0.05, 13.85, 29.94], [2.25, 12.47, 29.27], [0.06, 16.49, 39.05], [2.28, 15.15, 38.41], [0.07, 15.15, 36.89], [2.27, 13.81, 36.13], [0.06, 16.49, 34.55], [2.27, 15.15, 33.8], [0.06, 15.16, 32.23], [2.27, 13.85, 31.45], [0.06, 16.52, 29.93], [2.26, 15.19, 28.99]], "relaxed_positions_A": [[2.21, 3.18, 7.09], [4.42, 1.49, 7.29], [2.21, 0.06, 7.03], [0.0, 0.0, 9.36], [2.21, 4.66, 9.35], [4.42, 3.14, 9.34], [2.21, 3.13, 11.6], [0.0, 1.56, 11.6], [2.21, 0.0, 11.6], [0.0, 6.25, 13.81], [2.21, 4.69, 13.81], [0.0, 3.13, 13.81], [2.21, 3.13, 16.02], [0.0, 1.56, 16.02], [2.21, 0.0, 16.02], [0.0, 0.0, 18.23], [2.21, 4.69, 18.23], [0.0, 3.13, 18.23], [2.21, 3.13, 20.44], [0.0, 1.56, 20.44], [2.21, 0.0, 20.44], [0.0, 0.02, 22.68], [2.21, 4.69, 22.65], [4.42, 3.14, 22.67], [2.21, 3.14, 24.89], [4.43, 1.58, 24.9], [2.22, 18.74, 24.91], [0.02, 0.09, 27.22], [2.21, 4.84, 26.89], [4.42, 3.26, 27.21], [2.21, 9.43, 7.09], [4.42, 7.75, 7.29], [2.21, 6.31, 7.03], [0.0, 6.25, 9.36], [2.21, 10.91, 9.35], [4.42, 9.39, 9.34], [2.21, 9.38, 11.6], [0.0, 7.81, 11.6], [2.21, 6.25, 11.6], [0.0, 12.5, 13.81], [2.21, 10.94, 13.81], [0.0, 9.38, 13.81], [2.21, 9.38, 16.02], [0.0, 7.81, 16.02], [2.21, 6.25, 16.02], [0.0, 6.25, 18.23], [2.21, 10.94, 18.23], [0.0, 9.38, 18.23], [2.21, 9.38, 20.44], [0.0, 7.81, 20.44], [2.21, 6.25, 20.44], [4.42, 6.27, 22.65], [2.21, 10.95, 22.64], [4.42, 9.4, 22.65], [2.22, 9.39, 24.86], [4.43, 7.86, 24.85], [2.22, 6.3, 24.82], [4.43, 6.41, 27.17], [2.22, 10.98, 26.95], [0.02, 9.46, 27.2], [2.21, 15.68, 7.09], [4.42, 14.0, 7.29], [2.21, 12.56, 7.03], [0.0, 12.5, 9.36], [2.21, 17.17, 9.35], [4.42, 15.64, 9.34], [2.21, 15.63, 11.6], [0.0, 14.07, 11.6], [2.21, 12.5, 11.6], [0.0, 18.75, 13.81], [2.21, 17.19, 13.81], [0.0, 15.63, 13.81], [2.21, 15.63, 16.02], [0.0, 14.07, 16.02], [2.21, 12.5, 16.02], [0.0, 12.5, 18.23], [2.21, 17.19, 18.23], [0.0, 15.63, 18.23], [2.21, 15.63, 20.44], [0.0, 14.07, 20.44], [2.21, 12.5, 20.44], [0.0, 12.51, 22.66], [2.21, 17.2, 22.66], [0.0, 15.64, 22.66], [2.22, 15.58, 24.86], [0.01, 14.06, 24.85], [2.22, 12.5, 24.86], [0.01, 12.58, 27.17], [2.22, 17.11, 26.95], [0.02, 15.63, 27.2], [0.04, 0.4, 38.95], [2.25, 17.81, 38.31], [0.05, 17.81, 36.79], [2.25, 16.47, 36.03], [0.04, 0.4, 34.44], [2.25, 17.8, 33.71], [0.04, 17.8, 32.14], [2.25, 16.46, 31.35], [0.05, 0.41, 29.94], [2.25, 17.89, 29.23], [0.04, 3.08, 38.95], [2.25, 1.74, 38.31], [0.05, 1.74, 36.79], [2.25, 0.4, 36.03], [0.04, 3.08, 34.44], [2.25, 1.75, 33.72], [0.04, 1.75, 32.16], [2.25, 0.43, 31.43], [0.05, 3.06, 29.87], [2.26, 1.68, 29.13], [0.04, 5.76, 38.95], [2.25, 4.42, 38.31], [0.05, 4.42, 36.79], [2.25, 3.08, 36.03], [0.04, 5.76, 34.44], [2.25, 4.41, 33.71], [0.05, 4.41, 32.14], [2.26, 3.06, 31.4], [0.05, 5.73, 29.92], [2.27, 4.43, 29.12], [0.04, 8.43, 38.95], [2.25, 7.1, 38.31], [0.05, 7.1, 36.79], [2.25, 5.76, 36.03], [0.04, 8.44, 34.44], [2.25, 7.11, 33.7], [0.04, 7.1, 32.1], [2.25, 5.75, 31.4], [0.04, 8.43, 29.77], [2.24, 7.03, 29.15], [0.04, 11.11, 38.95], [2.25, 9.77, 38.31], [0.05, 9.77, 36.79], [2.25, 8.44, 36.03], [0.04, 11.12, 34.44], [2.25, 9.77, 33.69], [0.04, 9.77, 32.11], [2.25, 8.43, 31.36], [0.04, 11.12, 29.85], [2.25, 9.82, 29.04], [0.04, 13.79, 38.95], [2.25, 12.45, 38.31], [0.05, 12.45, 36.79], [2.25, 11.11, 36.03], [0.04, 13.8, 34.44], [2.25, 12.46, 33.68], [0.04, 12.47, 32.08], [2.25, 11.1, 31.36], [0.04, 13.85, 29.83], [2.24, 12.46, 29.18], [0.04, 16.47, 38.95], [2.25, 15.13, 38.31], [0.05, 15.13, 36.79], [2.25, 13.79, 36.03], [0.04, 16.48, 34.44], [2.25, 15.13, 33.7], [0.04, 15.14, 32.12], [2.25, 13.82, 31.36], [0.04, 16.5, 29.85], [2.25, 15.17, 28.94]], "largest_force_eV_per_A": 0.04}, "run_times": ["structure search with the learned potential PET-MAD and D3 (160 atoms): 166 s on 16 vCPUs (Intel Xeon).", "r²SCAN+rVV10 potentials and edges of a bulk crystal in our DFT code (3 atoms): 5 s on 16 vCPUs (AMD EPYC).", "HSE06 band edges of a bulk crystal in our DFT code (3 atoms): 26 s on 16 vCPUs (AMD EPYC).", "r²SCAN+rVV10 relaxation of a slab in our DFT code, 3 runs (70 to 160 atoms): 38 to 970 s each on 16 vCPUs (AMD EPYC, Intel Xeon).", "r²SCAN+rVV10 single point of a slab in our DFT code (160 atoms): 753 s on 60 vCPUs (Intel Xeon).", "r²SCAN+rVV10 single point of a slab in our DFT code, 2 runs (70 to 90 atoms): 43 to 215 s each on 16 vCPUs (Intel Xeon)."]}